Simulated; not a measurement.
{"property": "ideal shear strength", "host": "Ni", "host_structure": "fcc", "load": "shear on (1 1 1) along [-1 -1 2]", "series": ["Ideal strengths of fcc Ni", "The ideal strength of fcc crystals in shear on (1 1 1) along [-1 -1 2]"], "definition": "The crystal's (1 1 1) planes, whose normal is z, are sheared evenly towards [-1 -1 2], which is x, with its atoms and the other five stresses relaxed. The ideal strength is the first peak of the true stress against the engineering strain, along a path that keeps the cell's periodicity and the symmetry that the load leaves. It is an upper bound for a crystal with no defects, and real ones usually fail far below it.", "method": "PBEsol, r²SCAN and RPBE each relaxed the crystal and followed its own path, in VASP 6.6.1 (a patched build), in a cell of 1 atom with 27,000 k-points and Methfessel–Paxton smearing of 0.16 eV. All values are from plane waves to 600 eV and the PAW dataset Ni_sv_GW. Stresses were corrected for the basis's Pulay stress. An optimiser of ours relaxed whatever the load's symmetry leaves free, until what was left should change the stress by about 1% or 0.02 GPa, though a point, even the peak, can be some 6% high where the crystal is about to give way. The highest point was then nudged, within that symmetry, and relaxed again more tightly. A fall of under 2% or 0.12 GPa isn't counted as a peak. The peak is the highest calculated point, so its strain can be off by half a step, and its stress can be about 2% low. The runs had collinear spin, from a ferromagnetic start. PBEsol's path was tested near its highest stress, and further back if it was unstable there. The test took the phonons by finite displacements (Phonopy), at the 32 wavevectors of a supercell of 32 atoms with 250 k-points, and long waves in every direction from the elastic constants under that stress. It misses instabilities at other wavevectors, and any that has healed by that strain. Wavevectors are in the conventional cell's reciprocal vectors. There is no spin–orbit coupling, zero-point motion or temperature.", "known_errors": "On the cases calculated so far, the main method missed its check against published measurements, most of them taken from abstracts or at second hand: a crystal's lowest limit in shear differed from the stress at an indenter's first pop-in by 38% (1.9 GPa) at the median of 22 crystals, and was the higher in 12, and the order was right in 83% of the pairs whose measurements differ by over 30%. In a sample of cases, a finer k-mesh with less smearing moved most peaks by under 1%, but several metals' by up to 7%. Where a curve pauses, the mesh can also decide whether that pause counts as the first peak, and so change the value severalfold. Single points in a second code, our DFT code, on the same structures gave most peak stresses within 2%, and all over 1 GPa within 6%. A metal's first slope is less certain than its peak. r²SCAN overstates ferromagnetic metals' moments, so PBEsol is the main method here.", "peak_stress_GPa": {"PBEsol": 18.1, "r2SCAN": 19.5, "RPBE": 15.2}, "agreement": "The methods span 4.3 GPa, or 24% of their mean size.", "strain_at_the_peak_percent": {"PBEsol": 24.5, "r2SCAN": 28.0, "RPBE": 26.2}, "how_the_path_ends": {"PBEsol, r2SCAN and RPBE": "The stress passes through a smooth peak."}, "earlier_instability": "In PBEsol the path becomes unstable at about 16.1% strain and 14.7 GPa, which is 82% of its highest stress, by a long elastic wave that runs along about (-0.2, 0, 1) in x, y and z and moves the atoms along (0, -1, 0). Beyond that the crystal would leave this path. It may fail there, or turn into a less symmetric form that carries more, which wasn't followed.", "peak_stress_over_modulus_under_this_load_PBEsol": 0.216, "unstrained_crystal": {"space_group": "Fm-3m (225)", "conventional_cell_to_which_the_indices_refer": {"PBEsol": {"a_ang": 3.465}, "r2SCAN": {"a_ang": 3.476}, "RPBE": {"a_ang": 3.554}}, "modulus_under_this_load_from_the_elastic_constants_PBEsol_GPa": 84, "the_same_from_a_parabola_through_the_path's_first_three_points_PBEsol_GPa": 84, "structure_PBEsol": {"cell_ang": [[0.707, -1.225, 2.0], [0.707, 1.225, 2.0], [-1.415, 0.0, 2.0]], "atoms_ang": ["Ni 0.000 0.000 0.000"]}}, "path_PBEsol": {"columns": ["strain_percent", "stress_GPa", "energy_meV_per_atom", "volume_change_percent", "strain_along_z_percent", "the_Ni–Ni_bond_that_stretches_most_ang", "moment_muB_per_cell"], "rows": ["0.0 | 0.0 | 0.0 | 0.0 | 0.0 | 2.45 | 0.62", "1.4 | 1.22 | 0.6 | 0.0 | 0.0 | 2.458 | 0.62", "3.5 | 3.2 | 3.5 | 0.1 | 0.1 | 2.471 | 0.62", "7.0 | 6.7 | 14.7 | 0.2 | 0.4 | 2.497 | 0.62", "10.5 | 10.1 | 33.7 | 0.5 | 1.0 | 2.528 | 0.62", "14.0 | 13.2 | 60.1 | 0.8 | 1.7 | 2.564 | 0.62", "17.5 | 15.7 | 92.8 | 1.4 | 2.7 | 2.606 | 0.61", "21.0 | 17.4 | 130.5 | 2.0 | 3.9 | 2.651 | 0.6", "24.5 | 18.1 | 170.7 | 2.6 | 5.1 | 2.698 | 0.58", "28.0 | 18.0 | 211.9 | 3.2 | 6.4 | 2.748 | 0.56", "31.5 | 17.2 | 252.4 | 3.9 | 7.8 | 2.8 | 0.52"]}, "tests_of_stability_PBEsol": {"columns": ["strain_percent", "lowest_phonon", "stiffness_of_the_softest_long_wave_GPa"], "rows": ["14.0 | 2.07 THz at q = (0.5, 0.5, 0.5) | 9.0", "17.5 | 0.43i THz at q = (0.5, 0.5, 0.5) | -5.7", "21.0 | 2.00i THz at q = (0.5, 0.5, 0.5) | -20.0"]}, "path_r2SCAN_strain_percent_and_stress_GPa": "0.0 0.0; 1.4 1.27; 3.5 3.24; 7.0 6.82; 10.5 10.3; 14.0 13.5; 17.5 16.1; 21.0 17.9; 24.5 19.0; 28.0 19.5; 31.5 19.2; 35.0 18.0", "path_RPBE_strain_percent_and_stress_GPa": "0.0 0.0; 1.4 1.01; 3.5 2.63; 7.0 5.49; 10.5 8.35; 14.0 10.9; 17.5 13.0; 21.0 14.4; 24.5 15.1; 26.2 15.2; 28.0 15.1; 31.5 14.5", "at_the_highest_stress_PBEsol": {"space_group": "C2/m (12)", "stresses_xx_yy_zz_yz_xz_xy_GPa_tension_positive": [-0.01, -0.01, -0.01, 0.0, 18.1, 0.0], "bonds_in_the_cell_with_their_lengths_unstrained_and_here_ang": ["2 Ni–Ni: 2.45 to 2.70", "2 Ni–Ni: 2.45 to 2.44", "1 Ni–Ni: 2.45 to 2.38", "1 Ni–Ni: 2.45 to 2.30"], "structure": {"cell_ang": [[1.201, -1.191, 2.103], [1.201, 1.191, 2.103], [-0.931, 0.0, 2.103]], "atoms_ang": ["Ni 0.000 0.000 0.000"]}}, "run_times": ["PBEsol relaxation of the crystal, in VASP (1 atoms): 154 s on 16 vCPUs (AMD EPYC).", "PBEsol relaxations along the path, in VASP, 5 runs (1 atoms): 1,266 to 2,523 s each on 16 vCPUs (AMD EPYC, Intel Xeon).", "PBEsol phonons and stiffness of the unstrained crystal, in VASP (32 atoms): 4,421 s on 32 vCPUs (AMD EPYC).", "PBEsol phonons and stiffness of the strained crystal, in VASP, 3 runs (32 atoms): 19,681 to 28,297 s each on 32 vCPUs (AMD EPYC).", "r²SCAN relaxation of the crystal, in VASP (1 atoms): 160 s on 16 vCPUs (AMD EPYC).", "r²SCAN relaxations along the path, in VASP, 11 runs (1 atoms): 1,267 to 3,260 s each on 16 vCPUs (AMD EPYC).", "RPBE relaxation of the crystal, in VASP (1 atoms): 72 s on 16 vCPUs (AMD EPYC).", "RPBE relaxations along the path, in VASP, 5 runs (1 atoms): 1,267 to 1,919 s each on 16 vCPUs (AMD EPYC)."]}